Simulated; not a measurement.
{"what": "One Ar atom of 35 eV hits bare Si(100), with buckled dimers (p(2×2)), after adding 13.5 F per nm², along the normal, as an ion from a plasma would", "aimed_at": "a point 0.1 Å from the highest Si atom", "series": "Other records change one of the energy, the projectile, the angle, the aim and the surface.", "method": "Born–Oppenheimer dynamics on r²SCAN forces from plane-wave PAW DFT in VASP, at a cutoff of 400 eV, with the PAW files Si_GW, H_GW, F_GW_new and Ar_GW, the Γ point, Gaussian smearing of 0.08 eV and no dipole correction. Our script moved the atoms by velocity Verlet, with a varying time step. The slab was relaxed in r²SCAN, to forces of 0.04 eV/Å, and starts at rest, with no thermal or zero-point motion. The Ar arrives as a neutral atom with 35 eV far from the surface, and stands for an ion that has been neutralised on its way in. The atoms at the slab's back are on weak springs, with friction and a mass of at least 16 daltons, so that they take up the shock as a deep solid would. Atoms over 6.1 Å to the side of the first contact have a weaker friction, which takes up what would have spread sideways, unless the projectile has touched them or they're off their sites. Spin-polarised states are tried as atoms come loose. They're also tried every 70 steps while a bond is broken. If a trial's state is lower, and the atom or group that gains the moment is loose, that gets the difference back as motion, having been pulled back by too high a state. Otherwise the difference is lost. Whatever comes clear of the slab is taken out of the cell, and its energy is corrected for the rest of its way by calculating it and the slab apart. The run ends 60 fs after the last atom had 1 eV or was on its way out, or at a limit of time or steps. It goes on for up to 510 fs after the hardest collision while a halogen, or a projectile heavier than He, is driven in and most of the energy is potential, since it may then rebound. If a bond has changed, an atom other than H is over 2 Å from its place, or the slab has gained or lost an atom, it's then relaxed with its back held, which is a sudden quench.", "surface": "The slab was cut from the bulk crystal, with 7 atomic layers and an H-capped back. The lowest 2 layers and their H are held. The p(2×2) buckling stands in for the real face's closely related c(4×2). The modified layer is the lowest of 15,369 structures that a search on learned potentials tried, of which r²SCAN+rVV10 in our DFT code relaxed and ranked the best. It needn't be the form that a plasma leaves. For this impact it was repeated sideways, to 2 times the area. The cell is Si₁₁₂F₃₂H₃₂, over 236 Å², and 10.9 Å thick. Here only 64 atoms count as its back, and the rest are free. Before the impact, as judged by distance, 32 of the cell's 32 F atoms are already bonded to the host (as 4 SiF, 8 SiF₂ and 4 SiF₃).", "known_errors": "This is one trajectory, and no yield or mean. The first collision changes smoothly with the aim and the energy, but what leaves and what damage stays can change wholly with a shift of a few tenths of an Å, as a real surface's vibrations would bring. The surface is undamaged, where one under a plasma is soon disordered. The electrons stay in their ground state, so an ion's neutralisation energy and any heating of the electrons are left out. Along the part of its path that lies no more than 1 Å outside the slab, Lindhard and Scharff's formula puts the projectile's loss to them at 0.4 eV (1% of its energy), which is only a rough guide for so slow an atom. The usual cells' sizes and frictions were tested with the learned potential NEP89 and a ZBL repulsion, on 780 impacts of Ar at 25 to 75 eV on 13 surfaces, against cells of about 800 to 1,500 atoms, which for the amorphous ones were wider but no deeper. The projectile's fate was the same in 97%, and the energy that it kept differed by a mean 0.4% of the impact's. Where either cell lost an atom off its top, both lost as many in about 70%. The counts of broken bonds differed by 28% of their mean. This sort of impact hasn't been checked against measurements.", "depths": "Depths count down from the host's top, which is the highest atom of its own elements in the slab at rest, outside any loose molecule, and are negative above that. Bonds are judged by distance.", "first_atoms_near_the_line_of_flight_in_r²SCAN": [{"atom": "F", "depth_Å": -0.78, "off_the_line_by_Å": 1.3, "bonded_to": "1 Si", "its_shortest_bond_Å": 1.6, "Bader_charge_e": -0.83}, {"atom": "F", "depth_Å": -0.59, "off_the_line_by_Å": 1.5, "bonded_to": "1 Si", "its_shortest_bond_Å": 1.59, "Bader_charge_e": -0.83}, {"atom": "Si", "depth_Å": 0.0, "off_the_line_by_Å": 0.1, "bonded_to": "2 Si and 2 F", "its_shortest_bond_Å": 1.59, "Bader_charge_e": 1.69}, {"atom": "Si", "depth_Å": 2.37, "off_the_line_by_Å": 0.18, "bonded_to": "4 Si", "its_shortest_bond_Å": 2.33}], "outcome_in_r²SCAN": "The Ar is reflected, and keeps 2.25 eV (6.4% of its energy). Nothing else leaves within 421 fs. Once relaxed, atoms of the slab that have moved by over 1 Å: 5 F (the deepest began 1.0 Å beneath the host's top), of which 1 took a like atom's place. The furthest move is 2.05 Å. Bonds between its remaining atoms that are broken: 2 Si–F. New ones: 2 Si–F (1.67 to 1.75 Å).", "the_trajectory_in_r²SCAN": {"fs": 421, "steps": 178, "the_projectile's_greatest_depth_Å": -1.19, "its_closest_approaches_Å": {"F": 1.74, "Si": 1.46}, "falls_to_a_lower_electronic_state": ["0.05 eV at 124 fs"], "what_came_clear": [{"what": "Ar", "through": "the top", "clear_after_fs": 124, "kinetic_energy_far_away_eV": 2.25, "degrees_from_the_normal": 22, "turned_by_degrees": 158, "cost_of_the_rest_of_its_way_when_taken_out_eV": 0.01}], "greatest_kinetic_energy_of_one_of_the_slab's_atoms_eV": {"Si": {"in_the_trajectory": 13.3, "from_a_head-on_collision_of_two_free_atoms": 33.94}, "F": {"in_the_trajectory": 5.35, "from_a_head-on_collision_of_two_free_atoms": 30.58}}, "where_the_energy_is_at_the_end_eV": {"the_motion_of_all_that_left": 2.25, "the_motion_of_all_that_stayed": 8.24, "potential_energy": 12.68, "taken_up_by_friction": 12.1, "lost_in_changes_of_electronic_state": 0.05, "lost_by_the_total's_error": -0.32}, "some_steps": {"columns": ["fs", "the projectile's depth, Å", "its kinetic energy, eV", "its nearest atom, Å", "the slab's kinetic energy, eV", "the potential energy, eV"], "rows": [[1.0, -3.75, 35.03, "F 3.23", 0.0, -0.03], [6.0, -3.1, 34.85, "F 2.65", 0.0, 0.15], [11.0, -2.45, 33.1, "F 2.13", 0.04, 1.86], [16.4, -1.81, 24.85, "F 1.77", 1.22, 8.91], [21.8, -1.33, 7.19, "Si 1.46", 9.84, 18.11], [27.8, -1.19, 1.04, "Si 1.80", 20.6, 13.26], [53.0, -1.53, 1.78, "F 2.68", 19.08, 14.19], [73.4, -2.07, 2.08, "F 2.53", 13.04, 19.82], [92.7, -2.64, 2.23, "F 2.84", 11.46, 18.95], [111.5, -3.22, 2.26, "F 3.32", 9.7, 19.65], [153.7, null, null, null, 8.03, 18.83], [403.0, null, null, null, 7.78, 13.58]]}}, "the_hardest_collision": {"about": "The step with the greatest force on the projectile, before anything had left. Its potential energy counts from the slab at rest and the projectile far away, and is a single point in each method on r²SCAN's structures. ", "fs": 21.8, "depth_Å": -1.33, "nearest_atom": "Si", "distance_Å": 1.46, "r²SCAN_force_eV_per_Å": 56.2, "the_projectile's_kinetic_energy_eV": 7.19, "potential_energy_eV": {"r²SCAN": 18.11, "r²SCAN+rVV10": 17.97, "PBEsol": 17.35, "RPBE": 18.66}, "the_methods'_spread": "1.31 eV, which is 4% of the impact's energy"}, "afterwards": {"about": "The slab was relaxed in r²SCAN to forces of 0.05 eV/Å, which can leave a few tenths of an eV of strain. The lasting energy is that of this slab, and of each atom or group that was taken out, relaxed and at rest, over the untouched slab's and the free projectile's. The other methods' are single points on r²SCAN's structures. One k-point couples the damage to its periodic images, so each method's value includes +0.02 eV, by which a shifted 2×2 mesh changes r²SCAN's on the same structures.", "lasting_energy_eV (negative is downhill)": {"r²SCAN": 2.55, "r²SCAN+rVV10": 2.51, "PBEsol": 2.22, "RPBE": 2.43}, "methods_on_its_sign": "they agree", "starting_places_with_no_like_atom_within_1_Å": "4 F", "the_furthest_moves_of_over_1_Å": ["F from 2.97 0.66 -1.01 to 1.87 2.07 -2.00", "F from 1.29 -0.11 0.78 to 2.53 0.00 -0.40", "F from 2.15 4.71 0.37 to 3.78 4.73 0.79", "F from 1.13 2.60 -0.54 to 1.45 3.84 0.40", "F from -0.86 1.23 0.59 to 0.27 1.24 0.60"]}, "starting_structure": {"about": "36 atoms at and beneath the first contact, relaxed in r²SCAN. All places are in Cartesian Å, with x and y from the aim, and z from the host's top. The line of flight crosses x = y = 0 at z = 0.00.", "cell": [[10.872, 10.872, 0.0], [-10.872, 10.872, 0.0], [0.0, 0.0, 24.9]], "r²SCAN_gap_on_these_k-points_eV": 1.62, "atoms": ["F -1.68 -3.01 0.98", "F 3.28 2.53 0.93", "F 1.29 -0.11 0.78", "F 1.56 -3.60 0.70", "F -0.86 1.23 0.59", "F -0.97 4.36 0.53", "F 4.32 -0.94 0.50", "F -3.47 1.03 0.39", "F 2.15 4.71 0.37", "F 4.20 -4.02 0.35", "Si -0.09 -0.03 0.00", "Si -1.03 -2.13 -0.19", "Si 2.54 3.30 -0.23", "F -4.46 -3.15 -0.53", "F 1.13 2.60 -0.54", "Si 1.05 -3.25 -0.78", "F -2.50 -4.98 -0.81", "Si -4.03 1.87 -0.85", "Si -1.37 4.74 -0.96", "F 2.97 0.66 -1.01", "Si 3.97 -0.62 -1.02", "Si 2.79 -2.31 -2.12", "Si -2.49 3.08 -2.14", "Si 0.28 -4.99 -2.16", "Si -5.19 0.40 -2.23", "Si 3.51 3.65 -2.31", "Si -1.87 -1.82 -2.35", "Si -0.17 -0.07 -2.37", "Si -3.75 -0.93 -3.48", "Si -1.14 1.74 -3.52", "Si -1.04 -3.63 -3.59", "Si 1.58 -0.97 -3.61", "Si 0.27 3.14 -4.81", "Si 2.95 0.48 -4.86", "Si -2.50 0.44 -4.92", "Si 0.29 -2.33 -5.00"]}, "run_times": ["r²SCAN relaxation in VASP (176 atoms): 3,871 s on 32 vCPUs (AMD EPYC).", "single points of a free atom or molecule in VASP, in several spin states (r²SCAN) (1 atoms): 32 s on 16 vCPUs (AMD EPYC).", "a leg of a r²SCAN trajectory in VASP, 4 runs (177 atoms): 651 to 7,352 s each on 32 vCPUs (AMD EPYC).", "r²SCAN relaxation in VASP, after an impact (176 atoms): 6,297 s on 32 vCPUs (Intel Xeon).", "single points in VASP (r²SCAN, r²SCAN+rVV10, PBEsol, RPBE), 3 runs (176 to 177 atoms): 369 to 600 s each on 32 vCPUs (AMD EPYC, Intel Xeon).", "single points of a free atom or molecule in VASP, in several spin states (r²SCAN, r²SCAN+rVV10, PBEsol, RPBE) (1 atoms): 54 s on 16 vCPUs (AMD EPYC).", "single point in VASP (r²SCAN), 2 runs (176 atoms): 523 to 701 s each on 32 vCPUs (AMD EPYC).", "r²SCAN single point in VASP, with Bader's charges by critic2 (176 atoms): 1,008 s on 32 vCPUs (AMD EPYC)."]}